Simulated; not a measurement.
{"film": "amorphous InGaZnO₄ (cooled at 270 K/ps)", "defect": "one added F", "series": "Added F atoms in amorphous InGaZnO₄ (cooled at 270 K/ps), from site to site", "method": "Plane-wave PAW DFT in our DFT code, at the one k-point (¼, ¼, ¼) and at the film's own fixed lattice. r²SCAN found the structures, with the middle of a smooth cutoff at 330 eV in the searches and then at 540 eV. HSE06, DD-PBE0 and HISS are single points at those structures, at 510 eV. DD-PBE0 has 1/ε∞ = 0.279 of exact exchange, by the film's calculated ε∞, and HISS is a double range-separated hybrid. An even number of electrons was relaxed without spin, and then tested for a lower magnetic state in r²SCAN, but not in the hybrids. \"HSE06, relaxed\" is no single point, but has each structure converged again in HSE06. At each charge DFT relaxed starting structures about the site. Where a first round of those gave a form of the wanted sort, with an even number of electrons, a learned potential proposed more. The lowest form of that sort was taken, which needn't be the lowest in the cell. Where hops were searched, it then settled, step by step, into any lower minimum that it reaches with its charge kept, either over less than 0.2 eV or, if that minimum is no hop away, by a way no higher than its lowest hop. The film wasn't annealed about it. Only the ion F⁻ was searched, between the film's atoms or in the place of an O that it pushes out. The first starts lay within about 3.5 Å of the chosen O, and were followed wherever they relaxed to. A hop moves the defect by over 1.5 Å, or changes which anions are bonded to each other. It keeps its charge all the way, and in r²SCAN has a barrier back of at least 0.15 eV. Ways on which the charge leaves for a band weren't aimed at, and don't count. A move of under 2.5 Å counts only if the ion both loses a metal and gains one. Changing places with an O was hardly searched. A hop may only cross the void that it's in, and leaving that can take several times as much, so the lowest doesn't show how mobile it is. A hop's barrier is r²SCAN's highest saddle over the start, with no zero-point energy or correction for images. Where it has several, those within 0.1 eV of that one were tested too, and some lower ones, as where its prefactor is large. Its rate adds the waiting time over any of them that lengthens the wait by a quarter or more in some method. An untested one may still be the slowest. A rate is along that one way, and counts no time in any minimum but the start. A hop's end may fall further. A single hop may be undone, so these aren't the activation energies of diffusion. Climbing-image nudged elastic bands (NEBs) ran towards the likeliest neighbouring minima. A saddle was sought at each hump, and any that converged was relaxed down both sides, until saddles, or NEBs with no hump, joined the two ends, or a few rounds had run. The lowest hops found are given, with each sort of end in turn. Rates are from harmonic transition-state theory with quantum modes and no thermal expansion, times Skodje and Truhlar's tunnelling factor for a parabolic barrier. A prefactor is one saddle's rate divided by exp(−barrier/kT), so it includes the zero-point energy, which the barrier leaves out. Every method's rate has r²SCAN's prefactor, in which any other mode within 15 cm⁻¹ of zero counts as 15. The modes are the whole cell's, at the lower cutoff. Structures and charges are r²SCAN's. A way that was still unjoined after a few rounds of NEBs was dropped, unless those put it under every joined hop, in which case more were run. In, Ga and Zn count as bonded to O, F or N within 2.65, 2.35 and 2.5 Å, and to Cl within 0.35 more. Two anions are bonded within 2.1 Å, or 2.3 with Cl. A metal's count of O leaves out an added O₂. Its bond to O is broken or made if it passes that length by 0.15 Å on both sides.", "film's_making": "The film is modelled by 8 cubic, periodic and stoichiometric cells of 168 atoms, with no surface and no hydrogen of their own. A learned potential cooled each from a melt, at 270 K/ps from 1,900 to 700 K, at no pressure. r²SCAN relaxed the cells to zero pressure, though a cube keeps a shear stress of about 1 GPa, and aged them: it put a vacancy (neutral, and +2) or a proton at each O, or a hydride beside each metal atom, relaxed, undid that and relaxed again, and kept any form that was over 0.04 eV lower with no O–O or metal–metal bond. A wider search can still find lower ones. A sputtered or ALD film isn't made so, and its structure may differ.", "known_errors": "At 14 sites of seven such defects in two compositions, r²SCAN's search was repeated with about twice the starts and paths. Two, of F and Cl in an O's place, found lower starts and hadn't ended. Of the others' 14 lowest barriers, eight stayed within 0.05 eV, and six fell, by 3 to 23%, so a lower hop is often missed. Converged again in cells four times as large, in r²SCAN at the lower cutoff, 13 barriers moved by 0.06 eV (root mean square; 4% of their mean), and one of them by about 20%. Another, which moves 26 atoms, didn't converge there. At the same structures, 94 r²SCAN barriers, none of them O₂'s, differed in VASP by 0.05 eV (root mean square; 4% of their mean), and the oxide ion's by 9%. Against the RPA at the same structures, 131 barriers of F, Cl, N₂ and the oxide ion differed by 8% in r²SCAN, 4% in HSE06, 5% in DD-PBE0 and 14% in HISS (root mean squares, over their mean of 1.3 eV). These defects' prefactors weren't tested, and nor was the harmonic approximation.", "lab_check": "We know of no measured barrier or rate that is surely this defect's, so these values are unchecked.", "cell": {"atoms": "In24 Ga24 Zn24 O96", "side_Å": 12.87, "film's_density_g/cm³": 5.75}, "site": "cell 4, site 121, an O that was chosen at random, apart from its cell's others, though its defect then led to a lower form of the cell", "charges": [{"charge": "−1", "start": {"it_is": "a fluoride ion", "its_anions": [{"atom": "F", "its_metals_(and_how_many_O_each_has)": "Ga at 2.04 Å (5 O), Zn at 2.10 Å (3 O), Ga at 2.23 Å (4 O)", "Bader_charge_e": -0.8}]}, "search": "21 relaxations at neighbouring places, 18 NEBs and 16 saddles, some of which may be the same", "hops": [{"hop": "F moves to another place", "its_move_Å": 2.64, "its_metals": {"kept": "none", "lost": "Ga2Zn", "gained": "InZn"}, "saddles_on_the_way": 1, "film's_change": {"furthest_move": "F by 2.64 Å", "move_over_0.5_Å": "1 F, 3 O and 1 Zn", "bonds_broken": "2 In–O, 1 Ga–O and 1 Zn–O", "bonds_made": "1 In–O, 1 Ga–O and 1 Zn–O"}, "saddle": {"its_unstable_mode_moves_most": "F", "its_anions": [{"atom": "F", "its_metals_(and_how_many_O_each_has)": "Zn at 2.02 Å (3 O), In at 2.27 Å (5 O), Zn at 2.42 Å (4 O)", "Bader_charge_e": -0.79}], "atoms_within_3.5_Å_of_the_moving_F_xyz": "F 0.00 0.00 0.00; Zn 1.60 1.01 -0.71; In -1.61 -0.51 -1.51; O -2.18 -0.71 0.64; Zn -1.73 1.36 1.00; O 0.62 0.83 -2.35; Ga -1.10 -1.12 2.12; O -0.57 0.87 2.50; O 1.70 -1.89 -1.08; O 1.39 2.38 0.63; Ga 1.00 -2.95 0.25; O -0.79 -2.36 -2.01; O -0.56 -2.94 1.28; O -1.71 3.02 -0.02", "imaginary_wavenumber_cm⁻¹": 107}, "end": {"it_is": "a fluoride ion", "its_anions": [{"atom": "F", "its_metals_(and_how_many_O_each_has)": "Zn at 2.01 Å (4 O), In at 2.11 Å (5 O)", "Bader_charge_e": -0.79}]}, "end_over_the_start_eV": {"r²SCAN": 1.25, "HSE06": 1.23, "DD-PBE0": 1.22, "HISS": 1.17, "HSE06, relaxed": 1.23}, "barrier_eV": {"r²SCAN": 1.61, "HSE06": 1.69, "DD-PBE0": 1.71, "HISS": 1.82, "HSE06, relaxed": 1.69}, "barrier's_range_across_methods": {"eV": 0.21, "percent_of_their_mean": 12}, "repeats": [{"method": "Exact exchange with RPA correlation in our DFT code, on r²SCAN's orbitals, with a screening cutoff of 200 eV and at the same k-point and structures. The program warns of so coarse a mesh, but in one InGaZnO₄ cell a 2×2×2 one moved a level and two barriers of vacancies or H by under 0.01 eV (about 1% of a barrier).", "barrier_eV": 1.72}], "zero-point_change_eV": -0.02, "rates": {"100 °C": {"prefactor_THz": 11.0, "log10_of_the_rate_per_second": {"r²SCAN": -8.7, "HSE06": -9.7, "DD-PBE0": -10.1, "HISS": -11.5, "HSE06, relaxed": -9.8}, "range_in_decades": 2.8}, "250 °C": {"prefactor_THz": 10.0, "log10_of_the_rate_per_second": {"r²SCAN": -2.5, "HSE06": -3.2, "DD-PBE0": -3.5, "HISS": -4.5, "HSE06, relaxed": -3.3}, "range_in_decades": 2.0}, "400 °C": {"prefactor_THz": 10.0, "log10_of_the_rate_per_second": {"r²SCAN": 1.0, "HSE06": 0.4, "DD-PBE0": 0.2, "HISS": -0.6, "HSE06, relaxed": 0.3}, "range_in_decades": 1.6}}}, {"hop": "F moves to another place", "its_move_Å": 5.02, "its_metals": {"kept": "none", "lost": "Ga2Zn", "gained": "In2"}, "saddles_on_the_way": 1, "film's_change": {"furthest_move": "F by 5.02 Å", "move_over_0.5_Å": "1 F, 2 Zn, 2 O and 1 In", "bonds_broken": "1 In–O and 1 Zn–O", "bonds_made": "1 In–O, 1 Ga–O and 1 Zn–O"}, "saddle": {"its_unstable_mode_moves_most": "F", "its_anions": [{"atom": "F", "its_metals_(and_how_many_O_each_has)": "Zn at 1.93 Å (3 O), Zn at 2.13 Å (4 O), In at 2.61 Å (5 O)", "Bader_charge_e": -0.79}], "atoms_within_3.5_Å_of_the_moving_F_xyz": "F 0.00 0.00 0.00; Zn -1.41 0.21 -1.30; Zn 0.48 -1.83 -0.99; O -1.85 1.60 0.32; O 1.61 -1.69 0.78; O 0.15 -0.38 -2.44; O 0.76 1.09 2.23; In 0.05 2.47 0.85; Zn 2.17 -0.04 1.57; O -1.42 -2.56 -1.17", "imaginary_wavenumber_cm⁻¹": 139}, "end": {"it_is": "a fluoride ion", "its_anions": [{"atom": "F", "its_metals_(and_how_many_O_each_has)": "In at 2.07 Å (5 O), In at 2.15 Å (5 O)", "Bader_charge_e": -0.78}]}, "end_over_the_start_eV": {"r²SCAN": 0.02, "HSE06": 0.0, "DD-PBE0": -0.01, "HISS": -0.03, "HSE06, relaxed": 0.0}, "barrier_eV": {"r²SCAN": 1.79, "HSE06": 1.77, "DD-PBE0": 1.77, "HISS": 1.79, "HSE06, relaxed": 1.77}, "barrier's_range_across_methods": {"eV": 0.02, "percent_of_their_mean": 1}, "zero-point_change_eV": 0.01, "rates": {"100 °C": {"prefactor_THz": 3.9, "log10_of_the_rate_per_second": {"r²SCAN": -11.5, "HSE06": -11.3, "DD-PBE0": -11.3, "HISS": -11.6, "HSE06, relaxed": -11.4}, "range_in_decades": 0.3}, "250 °C": {"prefactor_THz": 4.4, "log10_of_the_rate_per_second": {"r²SCAN": -4.6, "HSE06": -4.4, "DD-PBE0": -4.4, "HISS": -4.6, "HSE06, relaxed": -4.4}, "range_in_decades": 0.2}, "400 °C": {"prefactor_THz": 4.6, "log10_of_the_rate_per_second": {"r²SCAN": -0.7, "HSE06": -0.6, "DD-PBE0": -0.6, "HISS": -0.7, "HSE06, relaxed": -0.6}, "range_in_decades": 0.2}}}], "barriers_of_the_other_hops_that_were_found,_in_r²SCAN_at_the_lower_cutoff_eV": [1.99, 2.14, 2.29, 2.38]}], "note_on_the_runs": "A run of rough relaxations has up to four, with the time of all and the steps of the longest.", "run_times": ["rough r²SCAN relaxations of a search, in our DFT code, 24 runs (169 atoms): 167 to 2,974 s each on 4 vCPUs (AMD EPYC, Intel Xeon).", "rough r²SCAN bands, with their saddles and descents, in our DFT code, 73 runs (169 atoms): 248 to 6,364 s each on 4 vCPUs (AMD EPYC, Intel Xeon).", "r²SCAN saddle search and single point, in our DFT code, 2 runs (169 atoms): 270 to 886 s each on 8 vCPUs (AMD EPYC, Intel Xeon).", "single points in HSE06, DD-PBE0, HISS, with the search for lower states, in our DFT code, 4 runs (169 atoms): 38 to 58 s each on one H100.", "HSE06 saddle search and single point, in our DFT code, 2 runs (169 atoms): 29 to 31 s each on one H100.", "r²SCAN relaxation and single point, in our DFT code, 2 runs (169 atoms): 745 to 916 s each on 8 vCPUs (Intel Xeon).", "HSE06 relaxation and single point, in our DFT code, 2 runs (169 atoms): 22 to 45 s each on one H100.", "the whole cell's rough r²SCAN force constants, by finite differences, in our DFT code, 3 runs (169 atoms): 217 to 234 s each on one H100.", "single point with r²SCAN, then the RPA, in our DFT code, 2 runs (169 atoms): 93 to 100 s each on one H100."]}